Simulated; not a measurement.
{"reaction": "Rh(CH2CHCH2)3 + AlH3 → RhH(CH2CHCH2)2 + AlH2(CH2CHCH2)", "what": "Exchange of ligands in the gas: CH2CHCH2 on Rh changes places with H on the Al of AlH3.", "abbreviations": {"CH2CHCH2": "allyl"}, "about": "One reaction of two uncharged molecules in the gas. The first is a precursor for atomic layer or chemical vapour deposition, a fragment of one or the product of its earlier exchanges, and the other a co-reactant, etchant, by-product or radical that it may meet. Such reactions run where doses overlap, and are only analogues of those on a surface. The reaction was listed by rule, so the same pair may react faster in another way, and its molecules may never have been made. Each is taken as a monomer, though some, such as BH3 and many of Al's, dimerise. Formulas show which atoms are joined, and no multiple bonds.", "method": {"program": "PySCF 2.15.1, in Gaussian basis sets with density fitting. Elements beyond Kr have scalar-relativistic core potentials, and lighter ones no relativity.", "search": "The learned potential OrbMol-v2 searched each molecule's shapes, conformers and spins. It sought the path from random guesses with the bonds half made, and by drawing the free molecules together, and followed each saddle down on both sides. Isomers of one complex are taken to interconvert freely.", "structures": "The lowest few forms of each molecule and the lowest path's saddles were relaxed in ωB97X-D3(BJ), in def2-TZVP with def2-SVP on C and H. So were that path's intermediates, and the reactants' complex and the deepest one where the potential binds them by over 34 kJ/mol, in one whole spin. That functional also gave the harmonic vibrations (by finite differences), the dipoles, the Mayer bond orders and the Hirshfeld charges, whose free atoms are spherical, spin-restricted Hartree–Fock ones.", "energies": "Single points on those structures in def2-TZVPD, with no counterpoise correction. ωB97M-V is the main method, and each molecule has the spin that is lowest in it. Open shells are unrestricted, and so is a singlet saddle, pair's complex or molecule with a partly filled d shell, where ωB97X-D3(BJ) finds that lower. Those states were tested for stability only in that functional, from which the others start. The d⁰ molecules of Cr, Ru and Os were tested too, unless a doubt says otherwise, but are taken as open shells only where all four functionals prefer that by 8 kJ/mol or more, since exact exchange favours it. Other singlet molecules are restricted and untested. r²SCAN has no exact exchange, and usually puts barriers too low. Spin–orbit coupling is left out, but for the levels of free O, OH and halogen atoms, which are from separate first-order PBE0 runs in our DFT code.", "thermal_terms": "Ideal gases at 1 bar, of rigid rotors with unscaled harmonic vibrations, each in one conformer. The entropy of modes under about 100 cm⁻¹ is damped by Grimme's formula. All the methods share these terms.", "rates": "Transition-state theory from the free reactants over each saddle, with Eckart's tunnelling. That is in series with their meeting, as hard spheres 5 Å across, and with the products' parting, by detailed balance with such a meeting (or for a single product, with its falling apart at kT/h). They're forward rates, in the limit of high pressure, with any complex in a steady state. An error of 10 kJ/mol changes one eightfold at 300 °C. The shared entropies' error can be tenfold too, and isn't in the spread."}, "known_errors": ["Against measurements on small molecules, ωB97M-V missed three of our five marks. Its reaction enthalpies are off by 7 kJ/mol on average (8%) in 27 cases with no transition metal, which passed, and by 20 (24%) in 14 with one, which missed. Its 16 rates of abstraction are off threefold on average, which passed. Its 12 other rates are off twentyfold, and their changes between like cases by 106%, which missed. The worst are its only two of transition metals: Ti(NMe2)4 with NH3 is ten million times too slow, for no known reason, and Fe(CO)4 with H2, which changes spin, 20,000 times too fast. Its 20 activation energies are off by 7 kJ/mol (42%), which missed. In that order CCSD(T), which lacks that Ti case, is off by 6%, 16%, elevenfold, eightfold and 21%. Four more cases have no calculated rate. Nearly all the rates are of silanes and germanes, and none is of Mo, W, Ru, Rh or Ir, nor of an exchange between centres, a silylation, an addition to an oxo or a transfer of O.", "In 47 random cases with a rate, most of them small, a separate search from other random starts gave one over ten times higher in 1 (2%), by 300,000 times, and over ten times lower in 2.", "DFT refines only the potential's lowest saddle for a stage, unless that fails. "], "molecules": {"Rh(CH2CHCH2)3": {"spin": "singlet", "reacting_bonds": ["Rh–C 2.13 Å, order 0.49; summed over that group's 3 donor atoms, 1.77"], "charges_e": ["Rh +0.39"], "dipole_D": 0.42, "symmetry_number": 1}, "AlH3": {"spin": "singlet", "reacting_bonds": ["Al–H 1.59 Å, order 0.95"], "charges_e": ["Al +0.49"], "dipole_D": 0.0, "symmetry_number": 6}, "RhH(CH2CHCH2)2": {"spin": "singlet", "reacting_bonds": ["Rh–H 1.52 Å, order 0.86"], "charges_e": ["Rh +0.29"], "dipole_D": 0.35, "symmetry_number": 1}, "AlH2(CH2CHCH2)": {"spin": "singlet", "reacting_bonds": ["Al–C 2.01 Å, order 0.87; summed over that group's 3 donor atoms, 1.56"], "charges_e": ["Al +0.39"], "dipole_D": 1.61, "symmetry_number": 1}}, "reaction_enthalpy_at_298_K_kJ_mol": {"ωB97M-V": 0.4, "PW6B95-D3(BJ)": -4.8, "PBE0-D3(BJ)": -7.4, "r²SCAN-D4": -7.9, "range": "8.3 kJ/mol, of values near zero", "signs": "too near zero to tell"}, "of_which_zero_point_kJ_mol": 1.0, "reaction_entropy_at_298_K_J_mol_K": 46.4, "ωB97M-V_reaction_free_energy_at_1_bar_kJ_mol": {"100 °C": -16.8, "200 °C": -21.4, "300 °C": -25.9, "400 °C": -30.5}, "paths": [{"whole_spin": "singlet", "tries": 264, "path": "The lowest found. A lower one may exist.", "stages": [{"saddle_between": "the reactants' complex and an intermediate with both the old and the new bonds, by descents on the potential, whose saddle is like this one", "imaginary_mode_cm-1": "226i", "enthalpy_over_the_free_reactants_at_298_K_kJ_mol": {"ωB97M-V": -10.4, "PW6B95-D3(BJ)": -21.3, "PBE0-D3(BJ)": -19.9, "r²SCAN-D4": -23.7, "range": "13.3 kJ/mol, 71% of their mean size", "signs": "agree"}, "of_which_zero_point_kJ_mol": 8.4, "entropy_at_298_K_J_mol_K": -159.1, "parting": ["Rh–C 2.26 Å, order 0.50; summed over that group's 3 donor atoms, 1.05", "Al–H 1.61 Å, order 0.79"], "forming": ["Rh–H 2.78 Å, order 0.11", "Al–C 2.11 Å, order 0.66; summed over that group's 3 donor atoms, 0.69"], "other_bonds_between_the_two": ["Rh–Al 3.21 Å, order 0.13"], "charge_on_the_first_reactants_atoms_e": 0.4, "structure_Å": "Rh 0.00 0.00 0.00; C 0.29 1.18 1.90; H 1.10 0.69 2.44; H 0.44 2.23 1.66; C -1.00 0.66 1.95; H -1.83 1.33 1.69; C -1.36 -0.69 2.34; H -2.27 -0.69 2.95; H -0.56 -1.24 2.84; C 0.69 -1.34 -1.56; H 0.03 -2.20 -1.42; H 0.79 -0.96 -2.59; C 1.75 -1.10 -0.66; H 2.59 -0.45 -0.95; C 1.54 -1.37 0.71; H 2.28 -1.05 1.44; H 0.92 -2.23 1.00; C -1.62 0.63 -1.39; H -2.64 0.49 -1.02; H -1.35 0.11 -2.30; C -0.87 1.71 -0.92; H -1.30 2.42 -0.21; C 0.56 1.66 -1.11; H 0.95 1.32 -2.07; H 1.17 2.42 -0.61; Al -2.45 -1.85 0.95; H -3.70 -0.87 0.60; H -2.76 -3.15 1.84; H -1.62 -2.24 -0.37"}, {"no_saddle_in_DFT": "The potential has one between an intermediate with both the old and the new bonds and the products' complex. DFT converged one from it, but its descents didn't reach those minima.", "electronic_energy_of_the_potentials_saddle_over_the_free_reactants_kJ_mol": {"ωB97M-V": -48.0, "PW6B95-D3(BJ)": -56.8, "PBE0-D3(BJ)": -53.3, "r²SCAN-D4": -47.6, "range": "9.2 kJ/mol, 18% of their mean size", "signs": "agree"}}], "lowest_complexes_found": [{"what": "the products' complex", "enthalpy_over_the_free_reactants_at_298_K_kJ_mol": {"ωB97M-V": -155.2, "PW6B95-D3(BJ)": -153.6, "PBE0-D3(BJ)": -162.4, "r²SCAN-D4": -157.0, "range": "8.8 kJ/mol, 6% of their mean size", "signs": "agree"}, "entropy_at_298_K_J_mol_K": -137.3, "parting": ["Rh–C 3.88 Å, order 0.00", "Al–H 1.80 Å, order 0.47"], "forming": ["Rh–H 1.68 Å, order 0.45", "Al–C 1.97 Å, order 0.96; summed over that group's 3 donor atoms, 1.17"], "other_bonds_between_the_two": ["Rh–Al 2.44 Å, order 0.50", "Rh–H 1.68 Å, order 0.46"], "charge_on_the_first_reactants_atoms_e": 0.03}, {"what": "an intermediate with both the old and the new bonds", "enthalpy_over_the_free_reactants_at_298_K_kJ_mol": {"ωB97M-V": -103.5, "PW6B95-D3(BJ)": -107.3, "PBE0-D3(BJ)": -111.6, "r²SCAN-D4": -109.5, "range": "8.1 kJ/mol, 8% of their mean size", "signs": "agree"}, "entropy_at_298_K_J_mol_K": -152.7, "parting": ["Rh–C 2.34 Å, order 0.44; summed over that group's 3 donor atoms, 0.72", "Al–H 1.75 Å, order 0.40"], "forming": ["Rh–H 1.65 Å, order 0.52", "Al–C 2.02 Å, order 0.84; summed over that group's 3 donor atoms, 0.93"], "other_bonds_between_the_two": ["Rh–Al 2.95 Å, order 0.23"], "charge_on_the_first_reactants_atoms_e": 0.2}, {"what": "the reactants' complex", "enthalpy_over_the_free_reactants_at_298_K_kJ_mol": {"ωB97M-V": -66.5, "PW6B95-D3(BJ)": -75.1, "PBE0-D3(BJ)": -65.6, "r²SCAN-D4": -61.5, "range": "13.6 kJ/mol, 20% of their mean size", "signs": "agree"}, "entropy_at_298_K_J_mol_K": -175.3, "parting": ["Rh–C 2.17 Å, order 0.46; summed over that group's 3 donor atoms, 1.76", "Al–H 1.61 Å, order 0.93"], "forming": ["Rh–H 3.46 Å, order 0.00", "Al–C 2.88 Å, order 0.06"], "other_bonds_between_the_two": ["Rh–Al 2.70 Å, order 0.32"], "charge_on_the_first_reactants_atoms_e": 0.4}]}], "rates": {"°C": [100, 200, 300, 400], "log10_rate_constant_cm3_per_molecule_and_s": {"ωB97M-V": [-13.3, -13.4, -13.5, -13.5], "PW6B95-D3(BJ)": [-11.8, -12.2, -12.5, -12.7], "PBE0-D3(BJ)": [-12.0, -12.4, -12.6, -12.8], "r²SCAN-D4": [-11.4, -12.0, -12.3, -12.5], "range": [1.9, 1.4, 1.2, 1.0]}, "ωB97M-V_log10_chance_per_collision": [-3.9, -4.1, -4.2, -4.3], "ωB97M-V_limited_at_300_°C_by": "a saddle", "ωB97M-V_tunnelling_factor_at_the_highest_saddle": [1.0, 1.0, 1.0, 1.0]}, "doubts": ["Some of these results are doubtful; see the notes after them."], "notes_on_the_results": {"doubts": ["A stage of the singlet path has no saddle in DFT, and its rate takes that stage to be no bottleneck.", "Its highest saddle lies below the free reactants in electronic energy, where transition-state theory overstates the rate. No barrier was sought on the way into the complex before it.", "At 100 °C and 1 bar a complex's free energy in ωB97M-V is 86 kJ/mol under both the free reactants' and the products'. So once collisions have cooled it the pair can be held there, and the products may come far more slowly than this rate, which counts only free reactants."]}, "run_times": ["search over shapes, conformers and spins, with the learned potential OrbMol-v2 (25 atoms): 241 s on 16 vCPUs (AMD EPYC).", "ωB97X-D3(BJ) relaxations and vibrations, and single points in four functionals, in PySCF, 2 runs (18 to 25 atoms): 746 to 2,402 s each on 8 vCPUs (AMD EPYC).", "search over shapes, conformers and spins, with the learned potential OrbMol-v2, 3 runs (4 to 18 atoms): 13 to 71 s each on 4 vCPUs (Intel Xeon).", "ωB97X-D3(BJ) relaxations and vibrations, and single points in four functionals, in PySCF, 2 runs (4 to 11 atoms): 15 to 243 s each on 4 vCPUs (AMD EPYC).", "search for a reaction's path, with the learned potential OrbMol-v2, 2 runs (29 atoms): 1,744 to 2,590 s each on 16 vCPUs (AMD EPYC).", "ωB97X-D3(BJ) saddle search and vibrations, and single points in four functionals, in PySCF, 2 runs (29 atoms): 2,340 to 12,390 s each on 16 vCPUs (AMD EPYC, Intel Xeon).", "ωB97X-D3(BJ) relaxation of a complex, its vibrations, and single points in four functionals, in PySCF, 3 runs (29 atoms): 2,042 to 3,194 s each on 16 vCPUs (AMD EPYC)."]}